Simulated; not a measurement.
{"title": "Diffusion of Ga through V₂N, as an interstitial", "series": ["Ga in conducting nitrides, between the sites", "Guests in V₂N, between the sites"], "method": "Plane-wave PAW DFT in our DFT code, in a neutral periodic cell of the ideal crystal, of fixed size, at 0 K, with no zero-point energy or spin–orbit coupling. The learned potential PET-MAD-S 1.6 proposed starting structures, and gives none of the values. r²SCAN relaxed them with quicker settings: a 2×2×2 k-mesh, a smearing of 0.2 eV, coarser grids, larger cores for a host's late metals, and plane waves that fade out around 390 eV. r²SCAN's energies are single points at those structures, on a 6×6×6 mesh (interpolated from a coarser one) with that cutoff at 510 eV and a search for lower electronic and magnetic states, and are extrapolated from a smearing of 0.1 eV to none. PBEsol, RPBE and optB86b-vdW gave single points on the coarse mesh, with spin only where r²SCAN has moments and with those structures stretched to each one's own lattice, and take r²SCAN's correction for the mesh.", "search": "The potential found 15 forms and tried 61 paths between them. r²SCAN then made 20 relaxations, screened the saddles that could matter by single points, and made 13 climbing-image elastic bands, from bent starts. No saddle's vibrations were calculated. The search lets the guest push out a host atom that stays near, but adds no other defect to the ideal crystal. This is diffusion through the perfect lattice, while in a real film grain boundaries are often much faster.", "definitions": "The migration barrier is the highest saddle of the lowest path found on which the guest can travel without end, over the defect's lowest form. The highest saddle over the guest's own element is the solution energy plus the barrier. The guest comes from orthorhombic (α) Ga. A relaxation volume is by how much the defect would swell the crystal at a fixed shape (which the bulk modulus also assumes), and directions are on the conventional cell's three axes.", "known_errors": "Interstitials' barriers in compounds haven't been checked against measurements. In tests, a final mesh 1.6 times as dense moved 9 barriers by 0.01 eV on average (0.4% of their size, and 0.03 eV at most), and 21 vacancies' formation energies by 0.03 eV on average (1.4% of their size, and 0.13 eV at most). Cells of twice the size moved 14 barriers by 0.09 eV on average (3.0% of their size, and 0.39 eV at most), and 12 vacancies' formation energies by 0.07 eV on average (2.3% of their size, and 0.29 eV at most). VASP in our DFT code's place moved 7 barriers by 0.01 eV on average (0.3% of their size, and 0.02 eV at most), and 4 vacancies' formation energies by 0.01 eV on average (0.3% of their size, and 0.02 eV at most). The search can miss a lower path or form. Of 53 routes that a test searched again, twice as hard and with other potentials, 4 ended with a saddle or a resting form over 0.1 eV lower, and 2 with one that much higher, by up to 23% of the barrier. ", "host": {"name": "V₂N", "structure": "ε-Fe₂N type, a hexagonal metal with half its octahedral holes filled", "space_group": "P-31m (162)", "r²SCAN lattice constants, Å": [4.876, 4.876, 4.515], "r²SCAN bulk modulus, GPa": 287, "supercell": "108 sites, at least 10.75 Å from their images", "formation energy, eV per atom": {"r²SCAN": -1.1, "PBEsol": -1.12, "RPBE": -0.85, "optB86b-vdW": -1.1}, "r²SCAN mean Bader charges, e": {"V": 0.89, "N": -1.79}, "r²SCAN chemical potentials, in eV from the pure elements'": {"V-rich": {"V": 0.0, "N": -3.29}, "N-rich": {"V": -1.64, "N": 0.0}}}, "values": {"migration barrier, eV": {"r²SCAN": 1.9, "PBEsol": 1.6, "RPBE": 1.72, "optB86b-vdW": 1.6}, "solution energy, eV": {"r²SCAN": 4.98, "PBEsol": 5.04, "RPBE": 4.93, "optB86b-vdW": 4.88}, "highest saddle over the guest's own element, eV": {"r²SCAN": 6.88, "PBEsol": 6.64, "RPBE": 6.65, "optB86b-vdW": 6.48}, "directions": "That barrier is for travel within the (0 0 1) plane or any equivalent.", "migration barrier in all three dimensions, eV": {"r²SCAN": 2.77, "PBEsol": 2.9, "RPBE": 2.62, "optB86b-vdW": 2.74}, "agreement": "r²SCAN, PBEsol, RPBE and optB86b-vdW put the migration barrier from 1.60 to 1.90 eV, a spread of 16% of r²SCAN's value."}, "rates": {"about": "Each is log₁₀ of a rate in s⁻¹, as ν exp(−E/kT) with that functional's energy. ν is 2.8 THz, the frequency in a sine-shaped well of the limiting hop's r²SCAN height, length and mass. That leaves out the entropy and the number of equivalent hops, which can add two or more decades, and an error of 0.1 eV is 0.75 decades at 400 °C.", "one interstitial's passages over the highest saddle": {"100 °C": {"r²SCAN": -13.2, "PBEsol": -9.2, "RPBE": -10.8, "optB86b-vdW": -9.2}, "400 °C": {"r²SCAN": -1.8, "PBEsol": 0.5, "RPBE": -0.4, "optB86b-vdW": 0.5}, "800 °C": {"r²SCAN": 3.5, "PBEsol": 4.9, "RPBE": 4.4, "optB86b-vdW": 4.9}}}, "the lowest form, in r²SCAN": {"form": "The guest lies off the sites, 1.04 Å from the nearest. Empty or shared sites: N (1.0 Å from the guest), V (1.5 Å from the guest). An atom of V (2.2 Å from the guest) lies off the sites, 1.92 Å from an atom of N. An atom of N (3.1 Å from the guest) lies off the sites, 1.95 Å from an atom of V.", "guest's nearest atoms' distances, Å": {"V": [2.2, 2.22, 2.28, 2.59, 2.64, 2.72, 2.74, 2.81]}, "guest's Bader charge, e": -0.99, "guest's Bader volume, Å³": 16.2, "guest's moment, μB": 0.0, "relaxation volume, Å³": 17.5, "atoms around the guest (x y z from it, Å)": "V -1.39 -1.66 -0.38; V 2.18 0.40 0.06; V -0.78 2.12 -0.34; V 0.87 -1.25 2.10; V -1.62 0.16 2.07; V 0.87 1.58 2.03; V 0.81 -1.24 -2.31; V -1.59 0.18 -2.31; V 0.84 1.57 -2.29; N 0.01 -2.72 -1.26; N 2.56 -1.25 1.05; V 1.64 -2.58 -0.12; N -2.56 -1.28 1.10; N 0.03 0.18 3.12; N -2.45 1.62 -1.25; V -3.25 0.19 -0.11; N 0.08 3.10 1.07; N 2.56 1.68 -1.29; N 0.03 0.18 -3.46"}, "the highest saddle, in r²SCAN": {"on a hop in which": "the guest moves 2.81 Å", "guest's nearest atoms' distances, Å": {"V": [2.14, 2.14, 2.44, 2.44, 2.44, 2.45], "N": [2.54, 2.54, 2.75, 2.75, 2.76, 2.76]}, "guest's Bader charge, e": -0.39, "guest's Bader volume, Å³": 13.1, "guest's moment, μB": 0.0, "relaxation volume, Å³": 14.5, "atoms around the guest (x y z from it, Å)": "V -0.66 -1.14 -1.69; V 0.65 1.13 1.70; V -0.38 2.13 -1.14; V 2.03 0.74 -1.14; V 0.38 -2.12 1.15; V -2.03 -0.74 1.15; N -1.27 -2.20 -0.01; N 1.27 2.20 0.02; N 1.22 -0.73 -2.36; N -1.24 0.69 -2.36; N -1.22 0.73 2.36; N 1.24 -0.69 2.36; V 1.98 -2.08 -1.13; V -2.79 0.68 -1.13; V -1.98 2.08 1.14; V 2.79 -0.68 1.14"}, "path": {"about": "Energies here are r²SCAN's with the quicker settings, over form A, which is the lowest with the final ones. These hops can be repeated without end, and each round advances the guest by 2.44 Å along [1 1 0] on average.", "forms": {"A": {"energy, eV": 0.0, "form": "The guest lies off the sites, 1.04 Å from the nearest. Empty or shared sites: N (1.0 Å from the guest), V (1.5 Å from the guest). An atom of V (2.2 Å from the guest) lies off the sites, 1.92 Å from an atom of N. An atom of N (3.1 Å from the guest) lies off the sites, 1.95 Å from an atom of V."}, "B": {"energy, eV": 0.94, "form": "The guest lies off the sites, 1.96 Å from the nearest."}}, "hops": [{"from": "B", "to": "B", "in which": "the guest moves 2.81 Å", "top, eV": 1.85}]}, "run_times": ["r²SCAN relaxation of the perfect supercell, in our DFT code (108 atoms): 55 s on 16 vCPUs (AMD EPYC).", "r²SCAN single points at the full cutoff, on the fine mesh with a search for lower electronic states, and on the coarse mesh, in our DFT code (108 atoms): 657 s on 16 vCPUs (AMD EPYC).", "single points in PBEsol, RPBE, optB86b-vdW, in our DFT code (108 atoms): 103 s on 8 vCPUs (AMD EPYC).", "relaxations of a reference crystal or molecule in each functional, in our DFT code, 8 runs (1 to 9 atoms): 8 to 79 s each on 8 vCPUs (AMD EPYC).", "a search for forms and paths with the learned potential PET-MAD-S 1.6, which only proposes structures (109 atoms): 873 s on 8 vCPUs (Intel Xeon).", "a stretch of the search for the lowest path, which is many r²SCAN relaxations and elastic bands, in our DFT code (109 atoms): 457 s on one H100.", "r²SCAN single points at the full cutoff, on the fine mesh with a search for lower electronic states, and on the coarse mesh, in our DFT code, 6 runs (109 atoms): 37 to 50 s each on one H100.", "single points in PBEsol, RPBE, optB86b-vdW, in our DFT code (109 atoms): 46 s on one H100."]}